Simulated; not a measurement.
{"material": "Pm-3m HoRh(110) on F-43m AlP(110)", "family": "metals on semiconductors and insulators", "design": {"substrate": "AlP", "film": "HoRh", "fit": 1}, "method": "One abrupt interface between two stoichiometric slabs in vacuum, at 0 K, with the film strained to the substrate. Indices are on the axes of each space group's standard setting. Each crystal was relaxed beforehand in r²SCAN+rVV10 in VASP. The learned potential PET-MAD ranked its faces and endings, and with D3 chose the arrangement, and but for magnetic metals and some other magnets set the film's thinning and inner displacements and each slab's far face, which DFT holds as they are. r²SCAN+rVV10 in our DFT code (PAW, 480 eV, dipole correction) relaxed up to 6 Å on each side of the interface, and the same atoms of each slab alone, for up to three pairs of endings. The values are those of the pair with the highest work of separation less the cost of its two cuts, which is the potential's less what the bare slabs gain in DFT. Band edges are those of the unstrained bulk crystals in HSE06, plus any spin–orbit shift from r²SCAN in VASP, lined up by the atoms' potentials in each slab's middle, and followed to the interface along any field there.", "check_against_measurements": {"summary": "The barriers were compared with published measurements on 249 pairs, whatever face was measured and with a pair's two barriers related by its measured gap, and were 0.45 eV off for electrons and 0.53 for holes (root mean square), with the largest misses on wide gaps. Their differences between two substrates under one metal beat predicting none, though for electrons only narrowly without the gaps of over 5 eV, but those between two metals on one substrate didn't: they were 0.44 eV off against 0.38, though 70% of those measured at 0.2 eV or more had the right sign. The works were compared with those of 62 pairs, mostly from liquid drops on ceramics or glass and then raised by 28% (the median by which the solid metals' calculated surface energies exceed their liquids' measured surface tensions), and were 0.76 J/m² too high on average, most of all on nitrides, SiC and diamond, and their differences were worse than predicting none (1.04 against 0.54 J/m²). The dipole is unchecked. Where two metals' barriers were calculated to differ by 0.65 eV or more, the measured difference was typically a third of that, so a ranking of metals is the calculation's, and may not hold in real contacts. The 25 electron barriers that were calculated at 0.6 eV or less, with 1.5 eV or more for holes, were 0.5 eV too low on average. About a fifth of the library was added after this comparison: most of its magnets, ordered alloys and semimetals, every crystal of over 24 atoms, and those with Pr, Nd or a noble gas. Eleven electron barriers with those metals, seven of them Cr's, were then 0.77 eV off, or 0.43 without Cr on BN, which was 2.2 eV too low. Three more were stopped unfinished.", "properties": {"electron barrier": {"bar": "missed, with an error in a change of substrate of 0.63 eV, against a bar of 0.40 and 1.31 for predicting no change", "least_change_taken_as_resolved": "0.65 eV"}, "hole barrier": {"bar": "missed, with an error in a change of substrate of 0.80 eV, against a bar of 0.40 and 1.71 for predicting no change", "least_change_taken_as_resolved": "0.8 eV"}}, "failed": {"a barrier's change between two metals on one substrate": "an error of 0.44 eV, against a bar of 0.40 and 0.38 for predicting no change", "work of separation": "an error in a change of 1.04 J/m², against a bar of 0.45 and 0.54 for predicting no change"}}, "known_limit": "Against measurements of liquid metals on crystals with a gap, this method's works of separation did worse than predicting no change. They are those of ideal, clean faces, and can be many times the measured ones, above all on diamond, SiC and nitrides. Where our DFT code holds a lanthanide's 4f shell in the core, it uses pslibrary's PAW files with an added f projector. That projector was set by agreement with VASP, so a repeat in VASP isn't wholly independent. Our DFT code often warns that a k-mesh, which is shifted off Γ, lacks the crystal's symmetry. For 107 bulk crystals with that warning, the HSE06 gaps were within 0.1 eV of VASP's. Its effect on the slabs is untested.", "warnings": ["The 4f electrons of Ho are held in the core, as for a trivalent atom, by pslibrary's PAW files with an added f projector that was set by agreement with VASP.", "Nothing tests how far the two crystals would react in time, or whether this interface could be grown. Other faces, endings or oxygen contents can give very different values."], "caution": "Some of these results are doubtful; see the notes after them.", "substrate": {"formula": "AlP", "space_group": "F-43m", "lattice_lengths_A": [5.464, 5.464, 5.464], "face": "(110)", "cells_in_the_ending": 1, "outer_planes_before_relaxing": "AlP, AlP at 1.9 Å", "on_the_relaxed_bare_face": "each element's outermost atom lies at a depth of 0.0 Å for P and 0.6 Å for Al", "hse06_gap_eV": 2.27, "r2scan_rvv10_gap_without_spin_orbit_coupling_eV": 1.86, "spin_orbit_coupling_included": false, "bare_ionisation_energy_eV": 6.29, "bare_electron_affinity_eV": 4.03}, "film": {"formula": "HoRh", "space_group": "Pm-3m", "lattice_lengths_A": [3.374, 3.374, 3.374], "face": "(110)", "cells_in_the_ending": 1, "outer_planes_before_relaxing": "HoRh, HoRh at 2.4 Å", "on_the_relaxed_bare_face": "each element's outermost atom lies at a depth of 0.0 Å for Ho and 0.3 Å for Rh", "note": "The lattice lengths are the unstrained crystal's, and the bare levels the strained film's.", "bare_work_function_eV": 3.77}, "fit": "4 cells of HoRh(110) on 3 of AlP(110), with [001] along [1-1-2], in 63.3 Å² and 100 atoms; the film is strained by −0.8% and −0.8% in the plane and +1.1% along its normal", "values": {"electron_barrier_eV": 0.44, "hole_barrier_eV": 1.82, "work_of_separation_J_per_m2": 2.04, "shortest_distance_across_A": 2.4, "interface_dipole_eV": -0.69}, "standard_errors": {}, "definitions": {"electron_barrier_eV": "The substrate's conduction edge less the Fermi level.", "hole_barrier_eV": "The Fermi level less the substrate's valence edge.", "work_of_separation_J_per_m2": "The energy to part the interface into two relaxed slabs, with the film still strained.", "shortest_distance_across_A": "The shortest distance between an atom of the substrate and one of the film.", "interface_dipole_eV": "How far joining raises the film's levels against the substrate's, from where a common vacuum level puts them."}, "search": ["the learned potential PET-MAD, with D3's dispersion, relaxed 32 placings, and has a work of separation of 2.07 J/m² for this one", "AlP ends, before relaxing and in one cell of its face, in AlP, AlP at 1.9 Å", "HoRh ends, before relaxing and in one cell of its face, in HoRh, HoRh at 2.4 Å", "the potential has no spin, and was given Y in place of Ho"], "other_endings": [], "bonding": "shortest distance across 2.40 Å (Rh–Al, the film's atom first); contacts within 1.17 times their covalent radii and 0.7 Å of both atoms' shortest: Rh–Al 6.3 per nm² at 2.40–2.54 Å, Rh–P 6.3 per nm² at 2.43–2.76 Å, Ho–P 9.5 per nm² at 2.73–2.99 Å, Ho–Al 4.7 per nm² at 2.89–3.06 Å", "structure": {"cell_A": [[3.863, 5.464, 0.0], [-7.727, 5.464, 0.0], [0.0, 0.0, 43.2]], "symbols": "Al P Al P Al P Al P Al P Al P Al P Al P Al P Al P Al P Al P Al P Al P Al P Al P Al P Al P Al P Al P Al P Al P Al P Al P Al P Al P Al P Al P Al P Al P Ho Rh Ho Rh Ho Rh Ho Rh Ho Rh Ho Rh Ho Rh Ho Rh Ho Rh Ho Rh Ho Rh Ho Rh Ho Rh Ho Rh Ho Rh Ho Rh Ho Rh Ho Rh Ho Rh Ho Rh", "substrate_atoms": 60, "positions_from_the_learned_potential_A": [[-1.94, 7.79, 7.45], [-3.87, 6.69, 6.84], [-3.86, 5.47, 8.86], [-1.93, 9.56, 8.96], [-1.93, 8.18, 10.89], [-3.86, 6.81, 10.85], [-3.86, 5.46, 12.8], [-5.8, 4.1, 12.8], [-1.93, 8.2, 14.73], [-3.86, 6.83, 14.73], [-3.86, 5.46, 16.66], [-5.8, 4.1, 16.66], [-1.93, 8.2, 18.6], [-3.86, 6.83, 18.6], [-3.86, 5.46, 20.5], [-5.83, 4.17, 20.44], [-1.96, 8.18, 22.22], [-3.87, 6.78, 22.46], [-3.81, 5.18, 24.23], [-1.84, 9.2, 24.33], [-5.8, 7.79, 7.45], [-0.0, 1.22, 6.84], [-0.0, 0.0, 8.86], [1.93, 4.1, 8.96], [-5.79, 8.18, 10.89], [0.0, 1.34, 10.85], [0.0, 0.0, 12.8], [1.93, 4.1, 12.8], [1.93, 2.73, 14.73], [0.0, 1.37, 14.73], [0.0, 0.0, 16.66], [1.93, 4.1, 16.66], [1.93, 2.73, 18.6], [-0.0, 1.37, 18.6], [3.81, 5.49, 20.53], [1.94, 4.04, 20.61], [-5.8, 8.18, 22.62], [-0.01, 1.3, 22.54], [-3.86, 10.74, 24.4], [1.95, 3.7, 24.78], [-1.94, 2.33, 7.45], [-0.0, 6.69, 6.84], [-0.0, 5.47, 8.86], [-1.93, 4.1, 8.96], [-1.93, 2.72, 10.89], [0.0, 6.81, 10.85], [-0.0, 5.46, 12.8], [-1.93, 4.1, 12.8], [-1.93, 2.73, 14.73], [0.0, 6.83, 14.73], [-0.0, 5.46, 16.66], [-1.93, 4.1, 16.66], [-1.93, 2.73, 18.6], [0.0, 6.83, 18.6], [0.04, 5.43, 20.49], [-1.91, 4.12, 20.52], [-1.87, 2.79, 22.46], [0.04, 6.94, 22.3], [-0.87, 6.51, 24.39], [-1.67, 4.22, 24.37], [-3.71, 7.7, 36.36], [-0.81, 7.7, 36.08], [-1.78, 6.34, 33.84], [-2.75, 9.06, 33.93], [-3.71, 7.7, 31.41], [-0.82, 7.7, 31.41], [-1.78, 6.36, 28.94], [-2.78, 9.06, 28.93], [-3.7, 7.79, 26.28], [-0.87, 7.7, 26.48], [0.15, 4.97, 36.36], [3.05, 4.97, 36.08], [2.08, 3.6, 33.84], [1.12, 6.33, 33.93], [0.15, 4.97, 31.41], [3.05, 4.97, 31.41], [2.07, 3.57, 28.99], [1.11, 6.34, 28.91], [0.12, 4.85, 26.56], [3.02, 5.06, 26.67], [-5.64, 4.97, 36.36], [-2.74, 4.97, 36.08], [-3.71, 3.6, 33.84], [-4.68, 6.33, 33.93], [-5.65, 4.97, 31.41], [-2.75, 4.97, 31.41], [-3.7, 3.6, 28.98], [-4.62, 6.37, 28.96], [-5.66, 5.08, 26.72], [-2.81, 5.05, 26.54], [-1.78, 2.24, 36.36], [1.12, 2.24, 36.08], [0.15, 0.87, 33.84], [-0.81, 3.6, 33.93], [-1.78, 2.24, 31.41], [1.12, 2.24, 31.41], [0.1, 0.9, 29.04], [-0.87, 3.58, 28.9], [-1.86, 2.17, 26.34], [1.09, 2.18, 26.57]], "relaxed_positions_A": [[-1.94, 7.79, 7.45], [-3.87, 6.69, 6.84], [-3.86, 5.47, 8.86], [-1.93, 9.56, 8.96], [-1.93, 8.18, 10.89], [-3.86, 6.81, 10.85], [-3.86, 5.46, 12.8], [-5.8, 4.1, 12.8], [-1.93, 8.2, 14.73], [-3.86, 6.83, 14.73], [-3.86, 5.46, 16.66], [-5.8, 4.1, 16.66], [-1.93, 8.2, 18.6], [-3.86, 6.83, 18.6], [-3.86, 5.46, 20.53], [-5.84, 4.17, 20.45], [-1.99, 8.2, 22.27], [-3.89, 6.79, 22.49], [-3.84, 5.21, 24.28], [-1.86, 9.23, 24.37], [-5.8, 7.79, 7.45], [-0.0, 1.22, 6.84], [-0.0, 0.0, 8.86], [1.93, 4.1, 8.96], [-5.79, 8.18, 10.89], [0.0, 1.34, 10.85], [0.0, 0.0, 12.8], [1.93, 4.1, 12.8], [1.93, 2.73, 14.73], [0.0, 1.37, 14.73], [0.0, 0.0, 16.66], [1.93, 4.1, 16.66], [1.93, 2.73, 18.6], [0.0, 1.37, 18.6], [3.81, 5.48, 20.54], [1.94, 4.04, 20.62], [-5.81, 8.2, 22.68], [-0.01, 1.32, 22.51], [-3.63, 11.12, 24.58], [1.9, 3.61, 24.89], [-1.94, 2.33, 7.45], [-0.0, 6.69, 6.84], [-0.0, 5.47, 8.86], [-1.93, 4.1, 8.96], [-1.93, 2.72, 10.89], [0.0, 6.81, 10.85], [0.0, 5.46, 12.8], [-1.93, 4.1, 12.8], [-1.93, 2.73, 14.73], [0.0, 6.83, 14.73], [0.0, 5.46, 16.66], [-1.93, 4.1, 16.66], [-1.93, 2.73, 18.6], [0.0, 6.83, 18.6], [0.04, 5.43, 20.5], [-1.91, 4.11, 20.53], [-1.87, 2.8, 22.49], [0.03, 6.96, 22.28], [-0.74, 6.43, 24.38], [-1.71, 4.23, 24.41], [-3.66, 7.66, 36.28], [-0.76, 7.65, 36.0], [-1.73, 6.29, 33.76], [-2.69, 9.02, 33.84], [-3.66, 7.65, 31.32], [-0.76, 7.65, 31.32], [-1.75, 6.34, 28.88], [-2.74, 9.01, 28.91], [-3.7, 7.81, 26.25], [-0.88, 7.68, 26.42], [0.2, 4.92, 36.28], [3.1, 4.92, 36.0], [2.14, 3.56, 33.76], [1.17, 6.29, 33.84], [0.2, 4.92, 31.32], [3.1, 4.92, 31.32], [2.13, 3.54, 28.93], [1.13, 6.28, 28.91], [0.1, 4.76, 26.59], [2.94, 5.02, 26.61], [-5.59, 4.92, 36.28], [-2.69, 4.92, 36.0], [-3.66, 3.56, 33.76], [-4.63, 6.29, 33.84], [-5.59, 4.92, 31.32], [-2.7, 4.92, 31.32], [-3.65, 3.55, 28.96], [-4.58, 6.36, 28.96], [-5.6, 5.04, 26.78], [-2.84, 5.02, 26.57], [-1.73, 2.19, 36.28], [1.17, 2.19, 36.0], [0.2, 0.82, 33.76], [-0.76, 3.55, 33.84], [-1.73, 2.19, 31.32], [1.17, 2.19, 31.32], [0.13, 0.88, 28.97], [-0.82, 3.55, 28.91], [-1.92, 2.12, 26.36], [0.91, 1.93, 26.32]], "largest_force_eV_per_A": 0.036}, "notes_on_the_results": {"warnings": ["The joined cell has rearranged, moving an atom of Al in AlP by 1.2 Å, and another search could end elsewhere."]}, "run_times": ["structure search with the learned potential PET-MAD and D3 (100 atoms): 191 s on 16 vCPUs (AMD EPYC).", "r²SCAN+rVV10 potentials and edges of a bulk crystal in our DFT code (2 atoms): 12 s on 16 vCPUs (AMD EPYC).", "HSE06 band edges of a bulk crystal in our DFT code (2 atoms): 4 s on 16 vCPUs (AMD EPYC).", "r²SCAN+rVV10 relaxation of a slab in our DFT code, 3 runs (40 to 100 atoms): 31 to 450 s each on 16 vCPUs (AMD EPYC, Intel Xeon).", "r²SCAN+rVV10 single point of a slab in our DFT code, 3 runs (40 to 100 atoms): 43 to 267 s each on 16 vCPUs (AMD EPYC, Intel Xeon)."]}